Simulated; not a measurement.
{"formula": "V7Ir6", "space_group": "R-3m", "property": "altermagnetism and spin splitting", "method": {"name": "r²SCAN", "program": "dft", "known_error": "Its classing of a given order agreed with a second analysis for all 137 antiferromagnets in our tests, so it is as sure as the calculated order and structure."}, "notes": ["These values belong to the calculated collinear order, which may well not be the real one, and another order would have others.", "The values leave out spin–orbit coupling.", "The remaining notes are on the crystal's structure and ground state.", "r²SCAN can give a metal moments that are too large, or that the real one lacks, and can choose the wrong order.", "r²SCAN's large moments on V made several metals' volumes over 5% too large in our tests."], "caution": "The crystal's structure or ground state is in some doubt; see the notes after the results.", "values": {"is_altermagnet": false, "largest_spin_moment_within_a_sphere_μB": 1.64}, "structure": {"cell": {"a": 5.15, "c": 24.653}, "sites": [["V", "3a", 0, 0, 0], ["V", "6c", 0, 0, 0.1632], ["V", "6c", 0, 0, 0.3549], ["V", "6c", 0, 0, 0.4566], ["Ir", "18h", 0.1635, 0.8365, 0.7461]], "relaxed_in": "r²SCAN", "starting_structure": "a guess, made by putting other elements into a known structure and scaling its cell"}, "ground_state": {"method": "r²SCAN", "program": "dft", "energy_above_hull_meV_per_atom": 258, "magnetic_order": "antiferromagnetic"}, "notes_on_the_results": {"notes": ["In the calculated order, spins are opposed in 2/3 of the V3–V3 pairs at 3.16 Å. An element's sites are numbered as they come in the structure. The real crystal's pattern can be another.", "It isn't an altermagnet, since a translation takes one spin's atoms to the other's, which makes the two spins' bands the same at every k-point. None of the orders that were searched is one.", "The remaining notes are on the crystal's structure and ground state.", "In its magnetic order, a distortion shifts atoms by up to 0.02 Å, which is averaged out in the structure that is given."]}}